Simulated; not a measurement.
{"formula": "TlInF3", "space_group": "I4/mmm", "property": "effective masses", "method": {"name": "r²SCAN without spin–orbit coupling or phonons, as the bare bands' conductivity masses, averaged over each edge's carriers at 300 K", "program": "The DFT code and BoltzTraP2 26.3.1", "known_error": "In our tests against HSE06 with spin–orbit coupling, r²SCAN's mean masses were 8% off for the electrons of 12 semiconductors and 13% off for the holes of nine, which were mostly too light."}, "notes": ["A carrier's mass is the harmonic mean over directions.", "The distance to the next band is the least at one k-point, among the states within 0.1 eV of the edge.", "Values are capped at 50 mₑ. A heavier mass is only rough, and the interpolation's noise can make it far too light.", "Coordinates of k are in the reciprocal axes of the conventional cell.", "The remaining notes are on the crystal's structure and ground state.", "Without spin–orbit coupling, the gap in r²SCAN of a halide of Tl or Pb is typically about 10% too narrow."], "caution": "The crystal's structure or ground state is in some doubt; see the notes after the results.", "structure": {"cell": {"a": 4.294, "c": 20.16}, "sites": [["Tl", "4e", 0, 0, 0.1826], ["In", "4e", 0, 0, 0.432], ["F", "4e", 0, 0, 0.3272], ["F", "8g", 0, 0.5, 0.0915]], "relaxed_in": "r²SCAN", "starting_structure": "a guess, made by putting other elements into another crystal's structure, and relaxing or resizing it with learned potentials"}, "values": {"electron_mass_mₑ": 0.96, "electron_masses_by_direction_mₑ": {"in the ab plane": 1.1, "along c": 0.76}, "electron_density_of_states_mass_mₑ": 0.96, "effective_density_of_conduction_states_at_300_K_per_cm3": 2.4e+19, "conduction_bottom_at": "Γ", "distance_to_the_next_conduction_band_eV": 1.27, "hole_mass_mₑ": 2.9, "hole_masses_by_direction_mₑ": {"in the ab plane": 1.9, "along c": "over 50"}, "hole_density_of_states_mass_mₑ": 4.0, "effective_density_of_valence_states_at_300_K_per_cm3": 2e+20, "valence_top_at": "zone-boundary point k = (0.5, 0.5, 0.5)", "distance_to_the_next_valence_band_eV": 1.68}, "ground_state": {"method": "r²SCAN", "program": "dft", "energy_above_hull_meV_per_atom": 0, "magnetic_order": "none"}, "notes_on_the_results": {"notes": ["Holes, whose edge lies at the zone-boundary point k = (0.5, 0.5, 0.5): 1.91 mₑ in the ab plane and 6100 along c, with a harmonic mean of 2.87. Their density-of-states mass, with all bands and valleys, is 3.97 mₑ. At the edge's own wavevector, the next band lies 1.89 eV lower. Among the states within 0.1 eV of the edge, that vertical distance falls to about 1.68 eV.", "The remaining notes are on the crystal's structure and ground state.", "Learned potentials relaxed some other structures of this formula and put them higher, and DFT didn't calculate them, so one may still be lower."]}, "run_times": {"this_property": ["r²SCAN single point with band energies, 2 runs (10 atoms, 64 k-points): 6 s (bands at 40 k-points) and 7 s (bands at 55 k-points) on 4 vCPUs (AMD EPYC).", "r²SCAN single point with band energies, 3 runs (10 atoms, 64 k-points): from 10 s (bands at 159 k-points) to 15 s (bands at 320 k-points) on 16 vCPUs, summing to 35 s.", "BoltzTraP2, band interpolation and Boltzmann transport (10 atoms, 2 bands, 214 irreducible k-points): 5 s on 4 vCPUs (AMD EPYC).", "Together these used 11 vCPU-minutes."]}}